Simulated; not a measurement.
{"series": "Grain boundaries in TiC (rock salt): symmetric tilt about [11-2]", "what_changes": "the tilt angle, which is 0° on (1-10)", "about": "These values are gathered from the members' own records, and the series may have further members that aren't given here. A pair of members is compared in the methods that have both. The methods disagree on it if two put it in opposite orders, each by more than any stated margin, and it's otherwise too close to tell if one is within that margin. Signs are counted likewise. A percentage is null where the mean size is within the margin. Agreement between methods doesn't show that they're right.", "quantities": [{"quantity": "the boundary's energy, in J/m²", "methods_and_checks": [{"for": ["23.1°, Σ75 (7-51)[11-2] symmetric tilt boundary", "44.4°, Σ21 (4-21)[11-2] symmetric tilt boundary", "63.0°, Σ11 (113)[1-10] symmetric tilt boundary", "122.9°, Σ35 (513)[11-2] symmetric tilt boundary", "135.6°, Σ7 (321)[-111] symmetric tilt boundary", "143.8°, Σ83 (735)[11-2] symmetric tilt boundary"], "about": "DFT at 0 K in the DFT code, on the lowest form that a search with potentials found, but for any that was set aside. r²SCAN relaxed it, and PBEsol and RPBE are single points, scaled to their own bulk volumes. The boundary has the crystal's own composition. The parted faces keep the boundary's repeat, with no larger reconstruction, and may keep part of the boundary. A larger repeat or a further search may find a weaker cut. Our energies of conducting compounds' boundaries have no lab check, as we found no usable measurement."}, {"for": ["85.1°, Σ59 (7-13)[11-2] symmetric tilt boundary", "101.5°, Σ5 (210)[001] symmetric tilt boundary", "180°, Σ3 (111)[1-10] symmetric tilt boundary"], "about": "DFT at 0 K in the DFT code, on the lowest form that a search with potentials found, but for any that was set aside. r²SCAN relaxed it, and PBEsol and RPBE are single points, scaled to their own bulk volumes. The boundary has the crystal's own composition. The parted faces keep the boundary's repeat, or a small multiple of it, with no larger reconstruction, and may keep part of the boundary. A larger repeat or a further search may find a weaker cut. Our energies of conducting compounds' boundaries have no lab check, as we found no usable measurement."}], "members": [{"member": "23.1°, Σ75 (7-51)[11-2] symmetric tilt boundary", "r²SCAN": 2.368, "PBEsol": 2.369, "RPBE": 2.076}, {"member": "44.4°, Σ21 (4-21)[11-2] symmetric tilt boundary", "r²SCAN": 2.598, "PBEsol": 2.566, "RPBE": 2.235}, {"member": "63.0°, Σ11 (113)[1-10] symmetric tilt boundary", "r²SCAN": 1.408, "PBEsol": 1.311, "RPBE": 1.155}, {"member": "85.1°, Σ59 (7-13)[11-2] symmetric tilt boundary", "r²SCAN": 2.437, "PBEsol": 2.382, "RPBE": 2.102}, {"member": "101.5°, Σ5 (210)[001] symmetric tilt boundary", "r²SCAN": 2.34, "PBEsol": 2.184, "RPBE": 2.033}, {"member": "122.9°, Σ35 (513)[11-2] symmetric tilt boundary", "r²SCAN": 2.348, "PBEsol": 2.336, "RPBE": 2.041}, {"member": "135.6°, Σ7 (321)[-111] symmetric tilt boundary", "r²SCAN": 2.554, "PBEsol": 2.5, "RPBE": 2.176}, {"member": "143.8°, Σ83 (735)[11-2] symmetric tilt boundary", "r²SCAN": 2.83, "PBEsol": 2.625, "RPBE": 2.387}, {"member": "180°, Σ3 (111)[1-10] symmetric tilt boundary", "r²SCAN": 1.015, "PBEsol": 0.905, "RPBE": 0.884}], "agreement": {"margin": 0.02, "all methods": {"on_each_member's_sign": {"agree": 9, "disagree": 0}, "on_each_pair's_order": {"agree": 33, "disagree": 0, "too_close_to_tell": 3}}, "PBEsol against r²SCAN": {"on_each_member's_sign": {"agree": 9, "disagree": 0}, "on_each_pair's_order": {"agree": 33, "disagree": 0, "too_close_to_tell": 3}, "mean_difference": -0.08, "mean_absolute_difference_as_percent_of_the_mean_size": 3.6, "mean_absolute_difference_in_changes_between_members_as_percent_of_their_mean_size": 12.8}, "RPBE against r²SCAN": {"on_each_member's_sign": {"agree": 9, "disagree": 0}, "on_each_pair's_order": {"agree": 34, "disagree": 0, "too_close_to_tell": 2}, "mean_difference": -0.312, "mean_absolute_difference_as_percent_of_the_mean_size": 14.1, "mean_absolute_difference_in_changes_between_members_as_percent_of_their_mean_size": 15.8}}}, {"quantity": "the work of separation, in J/m²", "methods_and_checks": [{"for": ["23.1°, Σ75 (7-51)[11-2] symmetric tilt boundary", "44.4°, Σ21 (4-21)[11-2] symmetric tilt boundary", "63.0°, Σ11 (113)[1-10] symmetric tilt boundary", "122.9°, Σ35 (513)[11-2] symmetric tilt boundary", "135.6°, Σ7 (321)[-111] symmetric tilt boundary", "143.8°, Σ83 (735)[11-2] symmetric tilt boundary"], "about": "DFT at 0 K in the DFT code, on the lowest form that a search with potentials found, but for any that was set aside. r²SCAN relaxed it, and PBEsol and RPBE are single points, scaled to their own bulk volumes. The boundary has the crystal's own composition. The parted faces keep the boundary's repeat, with no larger reconstruction, and may keep part of the boundary. A larger repeat or a further search may find a weaker cut. Our energies of conducting compounds' boundaries have no lab check, as we found no usable measurement."}, {"for": ["85.1°, Σ59 (7-13)[11-2] symmetric tilt boundary", "101.5°, Σ5 (210)[001] symmetric tilt boundary", "180°, Σ3 (111)[1-10] symmetric tilt boundary"], "about": "DFT at 0 K in the DFT code, on the lowest form that a search with potentials found, but for any that was set aside. r²SCAN relaxed it, and PBEsol and RPBE are single points, scaled to their own bulk volumes. The boundary has the crystal's own composition. The parted faces keep the boundary's repeat, or a small multiple of it, with no larger reconstruction, and may keep part of the boundary. A larger repeat or a further search may find a weaker cut. Our energies of conducting compounds' boundaries have no lab check, as we found no usable measurement."}], "members": [{"member": "23.1°, Σ75 (7-51)[11-2] symmetric tilt boundary", "r²SCAN": 3.94, "PBEsol": 4.09, "RPBE": 3.15}, {"member": "44.4°, Σ21 (4-21)[11-2] symmetric tilt boundary", "r²SCAN": 3.45, "PBEsol": 3.66, "RPBE": 2.71}, {"member": "63.0°, Σ11 (113)[1-10] symmetric tilt boundary", "r²SCAN": 4.84, "PBEsol": 5.11, "RPBE": 3.99}, {"member": "85.1°, Σ59 (7-13)[11-2] symmetric tilt boundary", "r²SCAN": 2.75, "PBEsol": 2.98, "RPBE": 2.12}, {"member": "101.5°, Σ5 (210)[001] symmetric tilt boundary", "r²SCAN": 3.13, "PBEsol": 3.5, "RPBE": 2.42}, {"member": "122.9°, Σ35 (513)[11-2] symmetric tilt boundary", "r²SCAN": 3.75, "PBEsol": 3.82, "RPBE": 2.96}, {"member": "135.6°, Σ7 (321)[-111] symmetric tilt boundary", "r²SCAN": 3.96, "PBEsol": 4.21, "RPBE": 3.26}, {"member": "143.8°, Σ83 (735)[11-2] symmetric tilt boundary", "r²SCAN": 3.51, "PBEsol": 4.01, "RPBE": 2.86}, {"member": "180°, Σ3 (111)[1-10] symmetric tilt boundary", "r²SCAN": 6.74, "PBEsol": 7.24, "RPBE": 5.72}], "agreement": {"margin": 0.04, "all methods": {"on_each_member's_sign": {"agree": 9, "disagree": 0}, "on_each_pair's_order": {"agree": 34, "disagree": 1, "too_close_to_tell": 1}}, "PBEsol against r²SCAN": {"on_each_member's_sign": {"agree": 9, "disagree": 0}, "on_each_pair's_order": {"agree": 34, "disagree": 1, "too_close_to_tell": 1}, "mean_difference": 0.283, "mean_absolute_difference_as_percent_of_the_mean_size": 7.1, "mean_absolute_difference_in_changes_between_members_as_percent_of_their_mean_size": 13.9}, "RPBE against r²SCAN": {"on_each_member's_sign": {"agree": 9, "disagree": 0}, "on_each_pair's_order": {"agree": 35, "disagree": 0, "too_close_to_tell": 1}, "mean_difference": -0.764, "mean_absolute_difference_as_percent_of_the_mean_size": 19.1, "mean_absolute_difference_in_changes_between_members_as_percent_of_their_mean_size": 10.7}}}, {"quantity": "the excess volume, in Å³/Å²", "methods_and_checks": [{"for": ["23.1°, Σ75 (7-51)[11-2] symmetric tilt boundary", "44.4°, Σ21 (4-21)[11-2] symmetric tilt boundary", "63.0°, Σ11 (113)[1-10] symmetric tilt boundary", "122.9°, Σ35 (513)[11-2] symmetric tilt boundary", "135.6°, Σ7 (321)[-111] symmetric tilt boundary", "143.8°, Σ83 (735)[11-2] symmetric tilt boundary"], "about": "DFT at 0 K in the DFT code, on the lowest form that a search with potentials found, but for any that was set aside. r²SCAN relaxed it, and PBEsol and RPBE are single points, scaled to their own bulk volumes. The boundary has the crystal's own composition. The parted faces keep the boundary's repeat, with no larger reconstruction, and may keep part of the boundary. A larger repeat or a further search may find a weaker cut. Our energies of conducting compounds' boundaries have no lab check, as we found no usable measurement."}, {"for": ["85.1°, Σ59 (7-13)[11-2] symmetric tilt boundary", "101.5°, Σ5 (210)[001] symmetric tilt boundary", "180°, Σ3 (111)[1-10] symmetric tilt boundary"], "about": "DFT at 0 K in the DFT code, on the lowest form that a search with potentials found, but for any that was set aside. r²SCAN relaxed it, and PBEsol and RPBE are single points, scaled to their own bulk volumes. The boundary has the crystal's own composition. The parted faces keep the boundary's repeat, or a small multiple of it, with no larger reconstruction, and may keep part of the boundary. A larger repeat or a further search may find a weaker cut. Our energies of conducting compounds' boundaries have no lab check, as we found no usable measurement."}], "members": [{"member": "23.1°, Σ75 (7-51)[11-2] symmetric tilt boundary", "r²SCAN": 0.26}, {"member": "44.4°, Σ21 (4-21)[11-2] symmetric tilt boundary", "r²SCAN": 0.32}, {"member": "63.0°, Σ11 (113)[1-10] symmetric tilt boundary", "r²SCAN": 0.15}, {"member": "85.1°, Σ59 (7-13)[11-2] symmetric tilt boundary", "r²SCAN": 0.31}, {"member": "101.5°, Σ5 (210)[001] symmetric tilt boundary", "r²SCAN": 0.08}, {"member": "122.9°, Σ35 (513)[11-2] symmetric tilt boundary", "r²SCAN": 0.24}, {"member": "135.6°, Σ7 (321)[-111] symmetric tilt boundary", "r²SCAN": 0.33}, {"member": "143.8°, Σ83 (735)[11-2] symmetric tilt boundary", "r²SCAN": 0.24}, {"member": "180°, Σ3 (111)[1-10] symmetric tilt boundary", "r²SCAN": -0.02}]}]}